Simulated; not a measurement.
{"material": "Fm-3m CaF₂(111) on R-3 ScCl₃(0001)", "family": "junctions of semiconductors and insulators", "design": {"substrate": "ScCl3", "film": "CaF2", "fit": 1}, "method": "One abrupt interface between two stoichiometric slabs in vacuum, at 0 K, with the film strained to the substrate. Indices are on the axes of each space group's standard setting. Each crystal was relaxed beforehand in r²SCAN+rVV10 in VASP. The learned potential PET-MAD ranked its faces and endings, and with D3 chose the arrangement, and but for magnetic metals and some other magnets set the film's thinning and inner displacements and each slab's far face, which DFT holds as they are. r²SCAN+rVV10 in our DFT code (PAW, 480 eV, dipole correction) relaxed up to 6 Å on each side of the interface, and the same atoms of each slab alone, for up to three pairs of endings. The values are those of the pair with the highest work of separation less the cost of its two cuts, which is the potential's less what the bare slabs gain in DFT. Band edges are those of the unstrained bulk crystals in HSE06, plus any spin–orbit shift from r²SCAN in VASP, lined up by the atoms' potentials in each slab's middle, and followed to the interface along any field there.", "check_against_measurements": {"summary": "The valence offsets were compared with published measurements on 103 pairs, whatever face was measured, and the conduction offsets on 40, many of them derived from measured gaps. They were 0.91 and 0.93 eV off (root mean square). Half of the valence offsets were within 0.38 eV, but 19 missed by over 1 eV, and the worst by 3.9 eV. Sorted afterwards, those with a face that is said to be made neutral by a partly filled plane, or with a warning of a field, did no better than predicting no change, and those with a gap of over 6 eV were about 1.2 eV off. The work and the dipole are unchecked. About a fifth of the library was added after this comparison: most of its magnets, ordered alloys and semimetals, every crystal of over 24 atoms, and those with Pr, Nd or a noble gas.", "properties": {"valence offset": {"bar": "missed, with a mean error in a change of 0.92 eV, against a bar of 0.35 and 1.76 for predicting no change", "least_change_taken_as_resolved": "0.95 eV"}, "conduction offset": {"bar": "missed, with a mean error in a change of 0.70 eV, against a bar of 0.35 and 1.42 for predicting no change", "least_change_taken_as_resolved": "0.95 eV"}}}, "known_limit": "Our DFT code often warns that a k-mesh, which is shifted off Γ, lacks the crystal's symmetry. For 107 bulk crystals with that warning, the HSE06 gaps were within 0.1 eV of VASP's. Its effect on the slabs is untested.", "warnings": ["Nothing tests how far the two crystals would react in time, or whether this interface could be grown. Other faces, endings or oxygen contents can give very different values."], "substrate": {"formula": "ScCl3", "space_group": "R-3", "lattice_lengths_A": [6.348, 6.348, 17.608], "face": "(0001)", "cells_in_the_ending": 1, "outer_planes_before_relaxing": "Cl₃, Sc₂ at 1.4 Å, Cl₃ at 2.8 Å", "on_the_relaxed_bare_face": "each element's outermost atom lies at a depth of 0.0 Å for Cl and 1.4 Å for Sc", "hse06_gap_eV": 5.15, "r2scan_rvv10_gap_without_spin_orbit_coupling_eV": 4.08, "spin_orbit_coupling_included": false, "bare_ionisation_energy_eV": 8.86, "bare_electron_affinity_eV": 3.7}, "film": {"formula": "CaF2", "space_group": "Fm-3m", "lattice_lengths_A": [5.427, 5.427, 5.427], "face": "(111)", "cells_in_the_ending": 1, "outer_planes_before_relaxing": "F, Ca at 0.8 Å, F at 1.6 Å", "on_the_relaxed_bare_face": "each element's outermost atom lies at a depth of 0.0 Å for F and 0.9 Å for Ca", "note": "The lattice lengths are the unstrained crystal's, and the bare levels the strained film's.", "hse06_gap_eV": 9.49, "r2scan_rvv10_gap_without_spin_orbit_coupling_eV": 7.94, "spin_orbit_coupling_included": false, "bare_ionisation_energy_eV": 9.99, "bare_electron_affinity_eV": 0.5}, "fit": "3 cells of CaF₂(111) on 1 of ScCl₃(0001), with [11-2] along [1-210], in 34.9 Å² and 86 atoms; the film is strained by −4.5% and −4.5% in the plane and +5.0% along its normal", "values": {"valence_offset_eV": -0.98, "conduction_offset_eV": 3.37, "work_of_separation_J_per_m2": 0.24, "shortest_distance_across_A": 3.25, "interface_dipole_eV": 0.16, "alignment": "straddling (type I), with the lower conduction edge in ScCl₃ and the higher valence edge in ScCl₃"}, "standard_errors": {}, "definitions": {"valence_offset_eV": "The film's valence edge less the substrate's.", "conduction_offset_eV": "The film's conduction edge less the substrate's.", "work_of_separation_J_per_m2": "The energy to part the interface into two relaxed slabs, with the film still strained.", "shortest_distance_across_A": "The shortest distance between an atom of the substrate and one of the film.", "interface_dipole_eV": "How far joining raises the film's levels against the substrate's, from where a common vacuum level puts them."}, "search": ["the learned potential PET-MAD, with D3's dispersion, relaxed 32 placings, and has a work of separation of 0.27 J/m² for this one", "ScCl₃ ends, before relaxing and in one cell of its face, in Cl₃, Sc₂ at 1.4 Å, Cl₃ at 2.8 Å", "CaF₂ ends, before relaxing and in one cell of its face, in F, Ca at 0.8 Å, F at 1.6 Å"], "other_endings": [], "bonding": "shortest distance across 3.25 Å (F–Cl, the film's atom first); contacts within 1.17 times their covalent radii and 0.7 Å of both atoms' shortest: none", "structure": {"cell_A": [[6.348, 0.0, 0.0], [-3.174, 5.498, 0.0], [0.0, 0.0, 56.0]], "symbols": "Cl Cl Cl Sc Sc Cl Cl Cl Cl Cl Cl Sc Sc Cl Cl Cl Cl Cl Cl Sc Sc Cl Cl Cl Cl Cl Cl Sc Sc Cl Cl Cl F Ca F F Ca F F Ca F F Ca F F Ca F F Ca F F Ca F F Ca F F Ca F F Ca F F Ca F F Ca F F Ca F F Ca F F Ca F F Ca F F Ca F F Ca F", "substrate_atoms": 32, "positions_from_the_learned_potential_A": [[4.08, 3.67, 7.4], [4.31, 0.13, 7.4], [1.13, 1.7, 7.4], [3.17, 1.83, 8.82], [6.34, 0.0, 8.82], [2.26, 3.66, 10.23], [5.21, 1.71, 10.23], [2.04, 0.13, 10.23], [0.92, 1.83, 13.3], [-2.05, 3.78, 13.3], [1.13, 5.38, 13.3], [-3.17, 5.5, 14.71], [-0.0, 3.67, 14.71], [-0.92, 1.83, 16.13], [-1.13, 5.38, 16.13], [2.05, 3.79, 16.13], [4.09, 0.0, 19.17], [1.13, 1.95, 19.17], [4.3, 3.54, 19.17], [-0.0, 3.67, 20.58], [3.17, 1.83, 20.58], [-0.92, 5.5, 22.0], [2.05, 3.55, 22.0], [-1.13, 1.95, 22.0], [4.09, 3.66, 25.04], [4.33, 0.13, 25.05], [1.15, 1.69, 25.05], [3.19, 1.82, 26.46], [-3.15, 5.49, 26.46], [2.25, 3.65, 27.85], [5.25, 1.72, 27.85], [2.08, 0.09, 27.85], [-1.03, 5.47, 48.6], [-3.15, 5.47, 47.7], [-2.09, 3.64, 46.83], [-3.16, 5.47, 45.28], [4.25, 3.64, 44.42], [-1.04, 5.47, 43.56], [-2.1, 3.64, 41.98], [-1.04, 5.47, 41.13], [-3.15, 5.47, 40.27], [-1.04, 5.47, 38.69], [-3.15, 5.47, 37.83], [-2.1, 3.64, 36.98], [-3.16, 5.47, 35.4], [-2.1, 3.64, 34.54], [-1.04, 5.48, 33.68], [-2.1, 3.64, 32.13], [-1.04, 5.48, 31.26], [-3.16, 5.48, 30.38], [-1.03, 1.81, 48.6], [3.2, 1.8, 47.7], [1.08, 5.47, 46.83], [3.19, 1.8, 45.28], [1.07, 5.47, 44.42], [-1.04, 1.81, 43.56], [1.08, 5.47, 41.98], [-1.04, 1.81, 41.13], [3.19, 1.81, 40.27], [-1.04, 1.81, 38.69], [3.19, 1.81, 37.83], [1.08, 5.47, 36.98], [3.19, 1.81, 35.4], [1.08, 5.48, 34.55], [-1.04, 1.81, 33.68], [1.08, 5.48, 32.12], [-1.04, 1.81, 31.27], [3.19, 1.81, 30.38], [2.14, 3.64, 48.6], [0.02, 3.64, 47.7], [1.08, 1.81, 46.83], [0.02, 3.64, 45.28], [1.07, 1.81, 44.42], [2.13, 3.64, 43.56], [1.08, 1.81, 41.98], [2.14, 3.64, 41.13], [0.02, 3.64, 40.27], [2.14, 3.64, 38.69], [0.02, 3.64, 37.83], [1.08, 1.81, 36.98], [0.02, 3.64, 35.4], [1.08, 1.81, 34.55], [2.13, 3.64, 33.68], [1.08, 1.81, 32.12], [2.13, 3.64, 31.27], [0.02, 3.64, 30.37]], "relaxed_positions_A": [[4.08, 3.67, 7.4], [4.31, 0.13, 7.4], [1.13, 1.7, 7.4], [3.17, 1.83, 8.82], [6.34, 0.0, 8.82], [2.26, 3.66, 10.23], [5.21, 1.71, 10.23], [2.04, 0.13, 10.23], [0.92, 1.83, 13.3], [-2.05, 3.78, 13.3], [1.13, 5.38, 13.3], [-3.17, 5.5, 14.71], [0.0, 3.67, 14.71], [-0.92, 1.83, 16.13], [-1.13, 5.38, 16.13], [2.05, 3.79, 16.13], [4.09, 0.0, 19.17], [1.13, 1.95, 19.17], [4.3, 3.54, 19.17], [0.0, 3.67, 20.58], [3.17, 1.83, 20.58], [-0.92, 5.5, 22.0], [2.05, 3.55, 22.0], [-1.13, 1.95, 22.0], [4.09, 3.66, 25.04], [4.33, 0.13, 25.05], [1.15, 1.69, 25.05], [3.19, 1.82, 26.46], [-3.15, 5.49, 26.46], [2.25, 3.65, 27.85], [5.25, 1.72, 27.85], [2.08, 0.09, 27.85], [-1.03, 5.47, 48.6], [-3.15, 5.47, 47.7], [-2.09, 3.64, 46.83], [-3.16, 5.47, 45.28], [4.25, 3.64, 44.42], [-1.04, 5.47, 43.56], [-2.1, 3.64, 41.98], [-1.04, 5.47, 41.13], [-3.15, 5.47, 40.27], [-1.04, 5.47, 38.69], [-3.15, 5.47, 37.83], [-2.1, 3.64, 36.98], [-3.16, 5.47, 35.4], [-2.1, 3.64, 34.54], [-1.04, 5.48, 33.68], [-2.1, 3.64, 32.13], [-1.04, 5.48, 31.26], [-3.16, 5.48, 30.38], [-1.03, 1.81, 48.6], [3.2, 1.8, 47.7], [1.08, 5.47, 46.83], [3.19, 1.8, 45.28], [1.07, 5.47, 44.42], [-1.04, 1.81, 43.56], [1.08, 5.47, 41.98], [-1.04, 1.81, 41.13], [3.19, 1.81, 40.27], [-1.04, 1.81, 38.69], [3.19, 1.81, 37.83], [1.08, 5.47, 36.98], [3.19, 1.81, 35.4], [1.08, 5.48, 34.55], [-1.04, 1.81, 33.68], [1.08, 5.48, 32.12], [-1.04, 1.81, 31.27], [3.19, 1.81, 30.38], [2.14, 3.64, 48.6], [0.02, 3.64, 47.7], [1.08, 1.81, 46.83], [0.02, 3.64, 45.28], [1.07, 1.81, 44.42], [2.13, 3.64, 43.56], [1.08, 1.81, 41.98], [2.14, 3.64, 41.13], [0.02, 3.64, 40.27], [2.14, 3.64, 38.69], [0.02, 3.64, 37.83], [1.08, 1.81, 36.98], [0.02, 3.64, 35.4], [1.08, 1.81, 34.55], [2.13, 3.64, 33.68], [1.08, 1.81, 32.12], [2.13, 3.64, 31.27], [0.02, 3.64, 30.37]], "largest_force_eV_per_A": 0.052}, "notes_on_the_results": {"warnings": ["In the slab of CaF₂, the elements' potentials have shifted from the bulk's by amounts that differ by 0.37 eV, and their mean places its edges."]}, "run_times": ["structure search with the learned potential PET-MAD and D3 (86 atoms): 150 s on 16 vCPUs (Intel Xeon).", "r²SCAN+rVV10 potentials and edges of a bulk crystal in our DFT code, 2 runs (3 to 8 atoms): 7 to 9 s each on 16 vCPUs (AMD EPYC, Intel Xeon).", "HSE06 band edges of a bulk crystal in our DFT code, 2 runs (3 to 8 atoms): 5 to 12 s each on 16 vCPUs (AMD EPYC, Intel Xeon).", "r²SCAN+rVV10 relaxation of a slab in our DFT code, 3 runs (32 to 86 atoms): 19 to 73 s each on 16 vCPUs (AMD EPYC).", "r²SCAN+rVV10 single point of a slab in our DFT code, 3 runs (32 to 86 atoms): 15 to 72 s each on 16 vCPUs (AMD EPYC)."]}